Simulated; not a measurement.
{"title": "Ordered monolayers of R–COOH (R = butyl) on bare Ir(111)", "method": "Plane-wave PAW DFT in VASP 6.6.1, at 0 K with no vibrations. rev-vdW-DF2 relaxed the structures, and r²SCAN+rVV10, optB88-vdW and BEEF-vdW are single points on those. The three vdW-DFs use VASP's recommended PAW datasets at 500 eV, and r²SCAN+rVV10 harder ones at 600 eV. The single points have real-space projectors, a dipole correction and on a metal a finer mesh of k-points than the relaxations. Smearing is Gaussian, of 0.15 eV on a metal and otherwise 0.03, and energies are extrapolated to none. At each density, rigid molecules with extended chains were packed from random starts, the learned potential PET-MAD-S with D3 relaxed and varied the best of those, and DFT relaxed the lowest few. The free molecule is the lowest of up to four conformers, with its chain extended.", "known_errors": "This kind of calculation missed our marks against measured monolayers, each of which was compared at its measured density, or else at the one with the lowest energy per molecule. For 33 layers the change of work function was off by 0.5 to 0.6 eV (69 to 87%, by the functional), mostly too negative, which is about as poor as guessing one value. Only 8 of those were measured from a clean face, and there rev-vdW-DF2 was off by 0.4 eV (56%). The tilts of 22 were off by 23° (109%), mostly too large. The thicknesses of 13 were off by 18%, and the densities of 18 by 19%, both mostly too small. The energies are unchecked. A second, harder search of 55 random layers found a packing over 0.1 eV lower for 3 of them, by up to 0.3 eV (16%). It moved their changes of work function, which depend strongly on the packing, by about 0.14 eV (12%) on average, and by up to 1.6 eV. Finer k-points moved 16 layers' energies by at most 0.02 eV (0.3% on average). The layer is a perfect crystal with at most three molecules in its cell, on a flat face. So small a cell can space the heads unevenly, which overstates a layer's crowding. A real layer has disordered chains, domains and pinholes, and may rebuild the face, as thiolates do on Cu, Ag and Au by binding adatoms. The search started from the stated form of the head, with acidic protons free to move, so another form may be lower. No barrier to forming the layer, or to its falling apart, was calculated. The energies leave out the entropy that a gas loses on binding, and any solvent, so they don't by themselves say which density forms. ", "face": {"name": "bare Ir(111)", "made": "The slab was cut from the bulk crystal, with 4 atomic layers. The lowest 2 are held at the bulk's places. It keeps the lattice constants of r²SCAN+rVV10, and was relaxed again in each layer's own cell."}, "molecule": {"formula": "C₅H₁₀O₂", "smiles": "OC(=O)CCCC", "R": "butyl"}, "equation": "R–COOH → RCOO* + ½ H₂", "notation": "* marks what is on the face, and a negative energy is downhill from the clean face and the gas. A tilt is from the face's normal, and the thickness runs from the clean face's highest atom to each molecule's highest, both other than H, and is averaged over the cell's molecules. The change of work function is that of the vacuum level over the face, against that under the slab.", "layers": [{"molecules_per_nm²": 5.24, "area_per_molecule_Å²": 19.1, "molecules_in_the_cell": 1, "k_points": "10×10", "energy_of_the_equation_per_molecule_eV": {"r²SCAN+rVV10": -1.2, "optB88-vdW": -1.22}, "energy_per_area_in_rev-vdW-DF2_eV_per_nm²": -5.4, "change_of_work_function_eV": {"rev-vdW-DF2": -2.34, "r²SCAN+rVV10": -2.32, "optB88-vdW": -2.27, "BEEF-vdW": -2.15}, "work_function_of_the_clean_slab_eV": {"rev-vdW-DF2": 5.79, "r²SCAN+rVV10": 5.64, "optB88-vdW": 5.77, "BEEF-vdW": 5.72}, "tilt_of_each_tail_degrees": [31], "thickness_Å": 7.4, "gauche_bonds_within_the_cell's_tails": 0, "each_molecule's_bonds_to_the_face_Å": ["O–Ir 2.11, O–Ir 2.12"], "packings_relaxed_with_the_potential": 54}, {"molecules_per_nm²": 4.49, "area_per_molecule_Å²": 22.3, "molecules_in_the_cell": 2, "k_points": "5×9", "energy_of_the_equation_per_molecule_eV": {"r²SCAN+rVV10": -1.22, "optB88-vdW": -1.23}, "energy_per_area_in_rev-vdW-DF2_eV_per_nm²": -4.7, "change_of_work_function_eV": {"rev-vdW-DF2": -2.13, "r²SCAN+rVV10": -2.12, "optB88-vdW": -2.06, "BEEF-vdW": -1.95}, "work_function_of_the_clean_slab_eV": {"rev-vdW-DF2": 5.79, "r²SCAN+rVV10": 5.64, "optB88-vdW": 5.77, "BEEF-vdW": 5.72}, "tilt_of_each_tail_degrees": [45, 37], "thickness_Å": 6.9, "gauche_bonds_within_the_cell's_tails": 0, "each_molecule's_bonds_to_the_face_Å": ["O–Ir 2.10, O–Ir 2.12", "O–Ir 2.12, O–Ir 2.12"], "packings_relaxed_with_the_potential": 80, "DFT's_other_packings_above_it_eV_per_molecule": [0.0, 0.04]}, {"molecules_per_nm²": 3.93, "area_per_molecule_Å²": 25.5, "molecules_in_the_cell": 1, "k_points": "8×9", "energy_of_the_equation_per_molecule_eV": {"r²SCAN+rVV10": -1.2, "optB88-vdW": -1.22}, "energy_per_area_in_rev-vdW-DF2_eV_per_nm²": -4.1, "change_of_work_function_eV": {"rev-vdW-DF2": -2.04, "r²SCAN+rVV10": -2.04, "optB88-vdW": -1.99, "BEEF-vdW": -1.88}, "work_function_of_the_clean_slab_eV": {"rev-vdW-DF2": 5.78, "r²SCAN+rVV10": 5.64, "optB88-vdW": 5.77, "BEEF-vdW": 5.71}, "tilt_of_each_tail_degrees": [53], "thickness_Å": 6.3, "gauche_bonds_within_the_cell's_tails": 0, "each_molecule's_bonds_to_the_face_Å": ["O–Ir 2.11, O–Ir 2.12"], "packings_relaxed_with_the_potential": 71, "DFT's_other_packings_above_it_eV_per_molecule": [0.03, 0.04]}], "between_the_densities": {"molecules_per_nm²_with_the_lowest_energy_per_molecule": {"rev-vdW-DF2": 3.93, "r²SCAN+rVV10": 4.49, "optB88-vdW": 4.49, "BEEF-vdW": 3.93}, "one_density_is_within_0.05_eV_of_the_lowest_in_every_method": true, "energy_of_each_added_molecule_eV": {"from 3.93 to 4.49 per nm²": {"rev-vdW-DF2": -1.0, "r²SCAN+rVV10": -1.3, "optB88-vdW": -1.2, "BEEF-vdW": -0.5}, "from 4.49 to 5.24 per nm²": {"rev-vdW-DF2": -0.9, "r²SCAN+rVV10": -1.1, "optB88-vdW": -1.2, "BEEF-vdW": -0.3}}, "note": "An added molecule's energy is a small difference between two layers, which magnifies their errors several times."}, "structure_of_one_layer": {"molecules_per_nm²": 4.49, "cell_Å": [[-9.488, -2.348, 0.0], [0.0, -4.695, 0.0], [0.0, 0.0, 36.0]], "atoms_Å": ["Ir -2.71 -3.13 1.00 held", "Ir -1.36 -3.91 3.21 held", "Ir 0.01 -4.70 5.48", "Ir -8.10 -3.14 7.66", "Ir 0.00 -3.13 1.00 held", "Ir -8.13 -6.26 3.21 held", "Ir -6.79 -2.34 5.42", "Ir -5.41 -3.14 7.67", "Ir -1.36 -0.78 1.00 held", "Ir 0.00 -1.57 3.21 held", "Ir -8.15 -4.69 5.45", "Ir -6.75 -5.48 7.57", "Ir -6.78 -5.48 1.00 held", "Ir -5.42 -1.57 3.21 held", "Ir -4.08 -2.35 5.42", "Ir -2.75 -3.12 7.58", "Ir -8.13 -3.13 1.00 held", "Ir -6.78 -3.91 3.21 held", "Ir -5.43 -4.68 5.42", "Ir -4.07 -5.48 7.59", "Ir -5.42 -3.13 1.00 held", "Ir -4.07 -3.91 3.21 held", "Ir -2.70 -4.70 5.41", "Ir -1.38 -0.77 7.66", "Ir -4.07 -5.48 1.00 held", "Ir -2.71 -1.57 3.21 held", "Ir -1.35 -2.34 5.45", "Ir -0.01 -3.14 7.66", "O -0.23 1.44 9.74", "C -1.00 0.58 10.29", "O -1.45 -0.48 9.76", "C -1.51 0.96 11.66", "C -2.47 -0.03 12.33", "C -3.12 0.58 13.57", "C -4.04 -0.39 14.30", "H -2.03 1.93 11.49", "H -0.65 1.20 12.31", "H -3.25 -0.32 11.60", "H -1.92 -0.95 12.60", "H -2.33 0.94 14.26", "H -3.68 1.48 13.27", "H -4.54 0.10 15.16", "H -4.82 -0.78 13.63", "H -3.48 -1.25 14.69", "O -5.59 -3.14 9.79", "C -6.74 -3.13 10.35", "O -7.88 -3.16 9.77", "C -6.73 -3.04 11.86", "C -7.95 -3.64 12.56", "C -7.90 -3.44 14.07", "C -9.15 -3.97 14.78", "H -6.65 -1.96 12.10", "H -5.79 -3.50 12.22", "H -8.87 -3.19 12.14", "H -8.02 -4.72 12.32", "H -7.00 -3.94 14.48", "H -7.78 -2.36 14.29", "H -9.08 -3.83 15.87", "H -10.06 -3.45 14.44", "H -9.29 -5.05 14.59"]}, "run_times": ["rev-vdW-DF2 relaxation of a molecule in VASP, with the learned potential PET-MAD-S choosing the steps, 2 runs (17 atoms): 191 to 204 s each on 32 vCPUs (AMD EPYC).", "single points of a molecule in VASP, in rev-vdW-DF2, optB88-vdW, BEEF-vdW (17 atoms): 233 s on 32 vCPUs (AMD EPYC).", "single points of a molecule in VASP, in r²SCAN+rVV10 (17 atoms): 247 s on 32 vCPUs (Intel Xeon).", "rev-vdW-DF2 relaxation of a molecule in VASP, with the learned potential PET-MAD-S choosing the steps (2 atoms): 160 s on 8 vCPUs (AMD EPYC).", "single points of a molecule in VASP, in rev-vdW-DF2, optB88-vdW, BEEF-vdW (2 atoms): 206 s on 8 vCPUs (AMD EPYC).", "single points of a molecule in VASP, in r²SCAN+rVV10 (2 atoms): 183 s on 8 vCPUs (AMD EPYC).", "search over packings with the learned potential PET-MAD-S and D3, 2 runs (28 to 32 atoms): 118 to 270 s each on 16 vCPUs (AMD EPYC, Intel Xeon).", "rev-vdW-DF2 relaxation in VASP, with the learned potential PET-MAD-S choosing the steps, 12 runs (12 to 32 atoms): 336 to 1,856 s each on 16 vCPUs (AMD EPYC).", "single points in VASP, in rev-vdW-DF2, optB88-vdW, BEEF-vdW, 8 runs (12 to 32 atoms): 1,038 to 2,884 s each on 16 vCPUs (AMD EPYC).", "single points in VASP, in r²SCAN+rVV10, 6 runs (12 to 60 atoms): 1,430 to 4,236 s each on 32 vCPUs (AMD EPYC, Intel Xeon).", "single points in VASP, in rev-vdW-DF2, with spin, 2 runs (28 to 32 atoms): 573 to 658 s each on 16 vCPUs (AMD EPYC).", "search over packings with the learned potential PET-MAD-S and D3 (60 atoms): 423 s on 32 vCPUs (AMD EPYC).", "rev-vdW-DF2 relaxation in VASP, with the learned potential PET-MAD-S choosing the steps, 3 runs (60 atoms): 1,461 to 2,174 s each on 32 vCPUs (AMD EPYC, Intel Xeon).", "single points in VASP, in rev-vdW-DF2, optB88-vdW, BEEF-vdW, 2 runs (60 atoms): 2,907 to 2,942 s each on 32 vCPUs (AMD EPYC).", "single points in VASP, in rev-vdW-DF2, with spin (60 atoms): 994 s on 32 vCPUs (AMD EPYC)."]}